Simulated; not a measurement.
{"property": "local vibrational modes of a defect", "host": "litharge-type SnO", "formula": "SnO", "defect": "an interstitial H paired with an interstitial H", "symbol": "H_i–H_i", "charge": "+2", "space_group_of_the_host": "P4/nmm", "series": ["Local modes of an interstitial H paired with another defect, in litharge-type SnO", "Local modes of H_i–H_i in litharge-type SnO, by charge", "Local modes of H_i–H_i(+2) across hosts"], "method": "Every value is calculated by DFT, and not measured, in the plane-wave PAW program VASP 6.6.1, and is in the meta-GGA r²SCAN unless it's under another method's name. The cell has 72 sites, on the lattice of r²SCAN in our DFT code, with one mean-value k-point, a cutoff of 500 eV and the PAW files H_GW, O_GW_new and Sn_d. Its charge has a uniform background, and its forces no correction for that. Each run began with a rough one in PBEsol, from neutral atoms, whose mismatch in charge can set off a BRMIX warning there. The form and spin that it starts from were the lowest at this charge in HSE06, in a search of many sites, shapes and spins in our DFT code, on an earlier build, in which this charge is stable for some Fermi levels. That leaves out states whose carrier spreads into the host's bands. Such a search misses a lower form in about 4% of cases. r²SCAN relaxed that start, and moved each light atom (H#1 and H#2) by ±0.02 Å along three axes. The other force constants began as the perfect supercell's in r²SCAN, with guessed springs for new bonds. Those that a local mode needs were then calculated, by further moves along it, until at least 95% of it lay along calculated moves. That analysis is by our own code. To compare methods, the screened hybrid HSE06 and the GGAs PBEsol and RPBE were each set to relax the defect in that cell, and to move it there along the highest of those modes, up to three (only the highest of a degenerate set), allowing for a small change in their shape. All keep that one lattice. Each method's own would change its values. A stretch's anharmonic levels solve Schrödinger's equation on r²SCAN's curve along that mode alone. That leaves out its coupling to bends, rotation and the neighbours' own motion, which matters most for H between two atoms or in a strong hydrogen bond. There is no dispersion term, spin–orbit coupling, temperature or zero-point expansion of the lattice.", "lab_check": "For modes of H, r²SCAN passed a check against 43 measured lines, mostly stretches, in Si, Ge, III–V and II–VI compounds and oxides. Taking the anharmonic fundamental where one is given, it was 3.3% off on average and 12% at worst, and its changes between defects in one host were 15% off, with the right sign in all 61 that were over 3%. Ten of those stretches have only a harmonic value, which was 5% too high on average. With the same anharmonic shifts, HSE06 was about 4% off (mostly too high), PBEsol 6% (mostly too low) and RPBE 3%. Over both H and heavier atoms, 45 isotope shifts were 4.6% off. Most of the measured lines were read in abstracts, reviews and tables, and no mode in a gap of the host's bands was among them.", "known_error": "In 95 defects in oxides, nitrides and other crystals with wide gaps, a cell of about twice this size changed local modes by 0.5% on average and 2.6% at most, but for one that relaxed otherwise. A 2×2×2 k-mesh changed those of about 120 defects by 0.2% on average and 3% at most. Harder PAW files at 950 eV changed 115 defects' modes by 0.5% on average and 7% at most. Moving every atom changed three defects' by at most 0.2%. A mode near a band's edge can count as local in one cell and not in another, and one can be missed if it's weakly localised, above all in a gap, or if it lies mostly on a displaced neighbour. Under 1,000 cm⁻¹ HSE06's values, which come from its forces, are now and then rough. ", "definitions": "A local mode here lies outside the perfect crystal's phonon bands (over 1% above their top, or in a gap and 2.5% clear of them), and has at least 30% of its kinetic energy on the light atoms and their neighbours. The defect's other atoms may have modes of their own, which are given apart, and only where they were calculated and lie over 2% above the bands. The point group is that of the atoms within about 3 Å of the defect, to 0.05 Å. Modes that it makes degenerate are given as one, at their mean, since the cell's shape and its k-points can split them, and can lower the point group too. Wavenumbers are harmonic unless they're called anharmonic, and are for each element's commonest isotope. Whether a mode shows in infrared absorption or Raman scattering isn't calculated. A light atom's force constants and own wavenumbers are with every other atom held, along its three principal axes, and aren't lines of a spectrum. Its quartiles are those of the wavenumbers among which its kinetic energy along that axis is shared once all atoms move. Inside the host's bands these are rough, since they rest mostly on the perfect crystal's force constants, and are no sharp lines. A small v is a vacancy.", "notes": ["The perfect host's force constants were calculated with the PAW file Sn_d_GW in place of Sn_d.", "In the search this charge was stable over less than 0.15 eV of Fermi levels in HSE06 and not stable in r²SCAN, so it may not occur in equilibrium.", "In the search r²SCAN preferred a somewhat different structure, so in r²SCAN this one may be metastable."], "structure_in_r²SCAN": {"shape": "One H lies between the sites, with 1 O at 0.98 Å. One H lies between the sites, with 1 O at 0.99 Å. Those two atoms are 3.83 Å apart. Of the host's other atoms, these have drawn apart: Sn–O from 2.22 to 3.47 Å and Sn–O from 2.22 to 3.18 Å.", "point_group": "C1", "atoms_Å": {"H#1": "0.000 0.000 0.000", "H#2": "1.836 -1.798 2.837", "O#3": "-0.582 -0.217 0.760", "O#4": "1.192 -1.782 2.087"}, "largest_force_left_eV/Å": 0.01}, "electrons_in_r²SCAN": {"net_spin_μB": 0, "least_gap_within_one_spin_at_the_k_point_eV": 0.88, "energies_of_other_net_spins_above_it_unrelaxed_eV": {"2 μB": 0.84}}, "top_of_the_host's_phonon_bands_in_r²SCAN": "535 cm⁻¹, from the force constants of a perfect cell of 120 sites. Those lack the long-range field of the longest longitudinal optical waves, which may lie higher, or in a gap. Without that field a gap among the optical bands can also close, and a mode in it then isn't listed.", "local_modes": [{"r²SCAN_wavenumber_cm⁻¹": 3384, "degeneracy": 1, "lies": "533% above the host's phonon bands", "motion": "It mainly stretches O#3–H#1.", "shares_of_its_kinetic_energy": {"H#1": 0.94, "O#3": 0.06}, "moves_for_a_longest_of_1": {"H#1": "0.60 0.23 -0.76", "O#3": "-0.04 -0.01 0.05"}, "changes_of_bonds_with_those_moves": {"H#1–O#3": 1.06}, "direction_of_H#1's_move": "40° from the c axis", "isotopes_in_r²SCAN": [{"change": "D in place of H at H#1 and H#2", "wavenumber_cm⁻¹": 2465, "shift_cm⁻¹": -919.4, "ratio_of_H's_to_D's": 1.373}, {"change": "¹⁸O in place of ¹⁶O at O#3", "wavenumber_cm⁻¹": 3373, "shift_cm⁻¹": -11.3}], "anharmonic_in_r²SCAN": {"fundamental_cm⁻¹": 3124, "change_from_the_harmonic_%": -7.7, "first_overtone_cm⁻¹": 5956, "fundamental_with_D_cm⁻¹": 2329, "ratio_of_H's_to_D's": 1.341, "change_in_O#3–H#1_in_Å_and_energy_in_eV": ["-0.261 2.921", "-0.130 0.485", "0.000 0.000", "0.130 0.243", "0.261 0.698", "0.391 1.127", "0.522 1.444"], "notes": ["Of the terms that are left out, the neighbours' giving way to its mean pull would by itself lower it by roughly 2%."]}, "by_method_cm⁻¹": {"r²SCAN": 3384, "HSE06": 3491, "PBEsol": 3231, "RPBE": 3334}, "methods'_range_as_%_of_their_mean": 7.7}, {"r²SCAN_wavenumber_cm⁻¹": 3246, "degeneracy": 1, "lies": "507% above the host's phonon bands", "motion": "It mainly stretches O#4–H#2.", "shares_of_its_kinetic_energy": {"H#2": 0.94, "O#4": 0.06}, "moves_for_a_longest_of_1": {"H#2": "0.67 -0.02 0.75", "O#4": "-0.04 0.00 -0.05"}, "changes_of_bonds_with_those_moves": {"H#2–O#4": 1.06}, "direction_of_H#2's_move": "42° from the c axis", "isotopes_in_r²SCAN": [{"change": "D in place of H at H#1 and H#2", "wavenumber_cm⁻¹": 2364, "shift_cm⁻¹": -881.9, "ratio_of_H's_to_D's": 1.373}, {"change": "¹⁸O in place of ¹⁶O at O#4", "wavenumber_cm⁻¹": 3235, "shift_cm⁻¹": -10.8}], "anharmonic_in_r²SCAN": {"fundamental_cm⁻¹": 2954, "change_from_the_harmonic_%": -9.0, "first_overtone_cm⁻¹": 5578, "fundamental_with_D_cm⁻¹": 2213, "ratio_of_H's_to_D's": 1.335, "change_in_O#4–H#2_in_Å_and_energy_in_eV": ["-0.266 2.919", "-0.133 0.475", "0.000 0.000", "0.133 0.228", "0.266 0.638", "0.400 1.008", "0.533 1.270", "0.666 1.439"], "notes": ["Of the terms that are left out, the neighbours' giving way to its mean pull would by itself lower it by roughly 2%."]}, "by_method_cm⁻¹": {"r²SCAN": 3246, "HSE06": 3393, "PBEsol": 3120, "RPBE": 3224}, "methods'_range_as_%_of_their_mean": 8.4}, {"r²SCAN_wavenumber_cm⁻¹": 1032, "degeneracy": 1, "lies": "93% above the host's phonon bands", "motion": "H#2 moves across its bond to O#4: a bend, or wag.", "shares_of_its_kinetic_energy": {"H#2": 0.98}, "moves_for_a_longest_of_1": {"H#1": "-0.03 -0.04 -0.03", "H#2": "0.06 1.00 -0.03"}, "direction_of_H#2's_move": "88° from the c axis", "isotopes_in_r²SCAN": [{"change": "D in place of H at H#1 and H#2", "wavenumber_cm⁻¹": 739, "shift_cm⁻¹": -292.9, "ratio_of_H's_to_D's": 1.397}], "by_method_cm⁻¹": {"r²SCAN": 1032, "HSE06": 1031, "PBEsol": 986, "RPBE": 1004}, "methods'_range_as_%_of_their_mean": 4.5}, {"r²SCAN_wavenumber_cm⁻¹": 1012, "degeneracy": 1, "lies": "89% above the host's phonon bands", "motion": "H#1 moves across its bond to O#3: a bend, or wag.", "shares_of_its_kinetic_energy": {"H#1": 0.96, "O#3": 0.03}, "moves_for_a_longest_of_1": {"H#1": "-0.39 -0.76 -0.53", "H#2": "-0.01 -0.06 0.01"}, "direction_of_H#1's_move": "58° from the c axis", "isotopes_in_r²SCAN": [{"change": "D in place of H at H#1 and H#2", "wavenumber_cm⁻¹": 733, "shift_cm⁻¹": -278.7, "ratio_of_H's_to_D's": 1.38}, {"change": "¹⁸O in place of ¹⁶O at O#3", "wavenumber_cm⁻¹": 1010, "shift_cm⁻¹": -1.9}]}, {"r²SCAN_wavenumber_cm⁻¹": 834, "degeneracy": 1, "lies": "56% above the host's phonon bands", "motion": "H#2 moves across its bond to O#4: a bend, or wag.", "shares_of_its_kinetic_energy": {"H#2": 0.93, "O#4": 0.05}, "moves_for_a_longest_of_1": {"H#2": "-0.74 0.07 0.67", "O#4": "0.05 0.00 -0.03"}, "direction_of_H#2's_move": "48° from the c axis", "isotopes_in_r²SCAN": [{"change": "D in place of H at H#1 and H#2", "wavenumber_cm⁻¹": 616, "shift_cm⁻¹": -217.6, "ratio_of_H's_to_D's": 1.353}, {"change": "¹⁸O in place of ¹⁶O at O#4", "wavenumber_cm⁻¹": 831, "shift_cm⁻¹": -2.3}]}, {"r²SCAN_wavenumber_cm⁻¹": 723, "degeneracy": 1, "lies": "35% above the host's phonon bands", "motion": "H#1 moves across its bond to O#3: a bend, or wag.", "shares_of_its_kinetic_energy": {"H#1": 0.96, "O#3": 0.02}, "moves_for_a_longest_of_1": {"H#1": "-0.68 0.63 -0.37"}, "direction_of_H#1's_move": "68° from the c axis", "isotopes_in_r²SCAN": [{"change": "D in place of H at H#1 and H#2", "no_value": "It then mixes with other modes, or no longer counts as local."}, {"change": "¹⁸O in place of ¹⁶O at O#3", "wavenumber_cm⁻¹": 722, "shift_cm⁻¹": -0.9}]}], "light_atoms_in_r²SCAN": [{"atom": "H#1", "neighbours_Å": {"O#3": 0.982}, "principal_axes": [{"axis": "-0.60 -0.24 0.76", "force_constant_eV/Å²": 39.9, "own_wavenumber_cm⁻¹": 3282, "quartiles_cm⁻¹": [3380, 3380, 3380]}, {"axis": "0.37 0.76 0.53", "force_constant_eV/Å²": 3.66, "own_wavenumber_cm⁻¹": 994, "quartiles_cm⁻¹": [1010, 1010, 1010]}, {"axis": "-0.71 0.60 -0.37", "force_constant_eV/Å²": 1.88, "own_wavenumber_cm⁻¹": 712, "quartiles_cm⁻¹": [720, 720, 720]}], "harmonic_zero_point_energy_saved_by_D_meV": 88}, {"atom": "H#2", "neighbours_Å": {"O#4": 0.988}, "principal_axes": [{"axis": "-0.67 0.02 -0.75", "force_constant_eV/Å²": 36.7, "own_wavenumber_cm⁻¹": 3148, "quartiles_cm⁻¹": [3250, 3250, 3250]}, {"axis": "0.06 1.00 -0.03", "force_constant_eV/Å²": 3.88, "own_wavenumber_cm⁻¹": 1023, "quartiles_cm⁻¹": [1030, 1030, 1030]}, {"axis": "0.74 -0.07 -0.67", "force_constant_eV/Å²": 2.44, "own_wavenumber_cm⁻¹": 811, "quartiles_cm⁻¹": [830, 830, 830]}], "harmonic_zero_point_energy_saved_by_D_meV": 88}], "bonds_by_method_Å": {"H#1–O#3": {"r²SCAN": 0.982, "HSE06": 0.977, "PBEsol": 0.998, "RPBE": 0.987}, "H#2–O#4": {"r²SCAN": 0.988, "HSE06": 0.981, "PBEsol": 1.003, "RPBE": 0.992}}, "host_crystal": {"primitive_cell_Å": ["3.8079 0.0000 0.0000", "0.0000 3.8079 0.0000", "0.0000 0.0000 4.9387"], "supercell_matrices": {"72 sites": [[-1, 1, -2], [3, 0, 0], [-1, -3, 0]]}}, "run_times": ["r²SCAN relaxation, force constants and local modes, in VASP, in the small cell (74 atoms): 7,770 s on 16 vCPUs (AMD EPYC).", "HSE06 relaxation and displacements, in VASP, in the small cell (74 atoms): 5,721 s on 32 vCPUs (AMD EPYC).", "PBEsol relaxation and displacements, in VASP, in the small cell (74 atoms): 1,076 s on 16 vCPUs (AMD EPYC).", "RPBE relaxation and displacements, in VASP, in the small cell (74 atoms): 1,352 s on 16 vCPUs (AMD EPYC).", "r²SCAN single point at another spin, in VASP, in the small cell (74 atoms): 367 s on 16 vCPUs (Intel Xeon)."]}